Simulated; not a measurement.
{"formula": "Sr2SnTe2S2", "space_group": "P2_1/m", "property": "effective masses", "method": {"name": "r²SCAN+rVV10 without spin–orbit coupling or phonons, as the bare bands' conductivity masses, averaged over each edge's carriers at 300 K", "program": "The DFT code and BoltzTraP2 26.3.1", "known_error": "In our tests against HSE06 with spin–orbit coupling, r²SCAN's mean masses were 8% off for the electrons of 12 semiconductors and 13% off for the holes of nine, which were mostly too light."}, "notes": ["A carrier's mass is the harmonic mean over directions.", "The distance to the next band is the least at one k-point, among the states within 0.1 eV of the edge.", "Spin–orbit coupling on its heavy atoms can change the masses markedly.", "Coordinates of k are in the reciprocal axes of the conventional cell.", "The remaining notes are on the crystal's structure and ground state.", "Without spin–orbit coupling, a narrow gap in r²SCAN+rVV10 of a compound of Sb, Te, Hg or Tl can be too wide as well as too narrow."], "caution": "The crystal's structure or ground state is in some doubt; see the notes after the results.", "values": {"electron_mass_mₑ": 0.28, "electron_masses_by_direction_mₑ": {"at 2° from c": 0.11, "along b": 1.2, "at 2° from the normal to the bc plane": 1.6}, "electron_density_of_states_mass_mₑ": 0.58, "effective_density_of_conduction_states_at_300_K_per_cm3": 1.1e+19, "conduction_bottom_at": "zone-boundary point k = (0.5, 0, 0)", "distance_to_the_next_conduction_band_eV": 0.41, "hole_mass_mₑ": 0.54, "hole_masses_by_direction_mₑ": {"along b": 0.26, "at 2° from the normal to the bc plane": 1.1, "at 2° from c": 1.2}, "hole_density_of_states_mass_mₑ": 0.65, "effective_density_of_valence_states_at_300_K_per_cm3": 1.3e+19, "valence_top_at": "Γ", "distance_to_the_next_valence_band_eV": 0.55}, "structure": {"cell": {"a": 7.359, "b": 6.994, "c": 8.563, "beta": 106.45}, "sites": [["Sr", "2e", 0.2117, 0.25, 0.0574], ["Sr", "2e", 0.1758, 0.25, 0.5411], ["Sn", "2e", 0.7519, 0.25, 0.1825], ["Te", "2e", 0.5975, 0.25, 0.4313], ["Te", "2e", 0.5726, 0.25, 0.8619], ["S", "4f", 0.012, 0.4976, 0.7614]], "relaxed_in": "r²SCAN+rVV10", "starting_structure": "a guess, made by putting other elements into a known structure and scaling its cell"}, "ground_state": {"method": "r²SCAN+rVV10", "program": "dft", "energy_above_hull_meV_per_atom": 85, "magnetic_order": "none"}, "notes_on_the_results": {"notes": ["The remaining notes are on the crystal's structure and ground state.", "The crystal's relaxation moved far from the starting structure."]}, "run_times": {"this_property": ["r²SCAN+rVV10 single point with band energies, 6 runs (14 atoms, 60 k-points): from 12 s (bands at 40 k-points) to 26 s (bands at 198 k-points) on 16 vCPUs (AMD EPYC), summing to 2.0 min.", "BoltzTraP2, band interpolation and Boltzmann transport (14 atoms, 3 bands, 724 irreducible k-points): 20 s on 4 vCPUs (AMD EPYC).", "Together these used 34 vCPU-minutes."]}}